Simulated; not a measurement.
{"formula": "Sr2Rh9B6", "space_group": "P6/mmm", "property": "Bader charges", "method": {"name": "r²SCAN, with Bader's analysis of the density", "program": "our DFT code", "known_error": "In our tests on over 100 crystals, our DFT code's and VASP's mean charges of an element differed by 0.01 e in the median, and by about 0.3 e at most, in perchlorates, where our DFT code's match a calculation with all the electrons."}, "notes": ["Sites are numbered by element in the order of the structure's list, and are given only where an element's atoms differ by 0.05 e or more.", "A Bader charge is not an oxidation state: in a salt it's usually smaller, and in an alloy it also counts how the atoms share the space.", "Our own script averages the atoms' charges, and gives any maximum of the density on a bond between two like atoms of a non-metal or metalloid to those atoms.", "Electrons between the atoms, as in an electride, count as an atom's unless the density has a maximum there."], "values": {"mean_charges_e": {"Sr": 1.4, "Rh": -0.29, "B": -0.03}, "charges_of_unlike_sites_e": {"Rh1": -0.33, "Rh2": -0.27, "B1": 0.02, "B2": -0.05}, "mean_basin_volumes_Å3": {"Sr": 17.0, "Rh": 17.3, "B": 7.7}}, "structure": {"cell": {"a": 5.674, "c": 8.445}, "sites": [["Sr", "2e", 0, 0, 0.2102], ["Rh", "3f", 0.5, 0, 0], ["Rh", "6i", 0.5, 0, 0.3362], ["B", "2d", "1/3", "2/3", 0.5], ["B", "4h", "1/3", "2/3", 0.1676]], "relaxed_in": "r²SCAN", "starting_structure": "a guess, made by putting other elements into another crystal's structure, and relaxing or resizing it with learned potentials"}, "ground_state": {"method": "r²SCAN", "program": "our DFT code", "energy_above_hull_meV_per_atom": 0, "magnetic_order": "none"}, "run_times": {"this_property": ["Our DFT code, r²SCAN single point with Bader charges (17 atoms, 486 k-points): 36 s on 4 vCPUs (AMD EPYC)."]}}